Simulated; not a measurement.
{"series": "Pairs of La on a site of Zr with a defect on a site of O in zircon-type ZrSiO4, at the charge +1", "what_changes": "the partner", "about": "These values are gathered from the members' own records, and the series may have further members that aren't given here. A pair of members is compared in the methods that have both. The methods disagree on it if two put it in opposite orders, each by more than any stated margin, and it's otherwise too close to tell if one is within that margin. Signs are counted likewise. A percentage is null where the mean size is within the margin. Agreement between methods doesn't show that they're right.", "quantities": [{"quantity": "the relaxation volume with the Fermi level tied to the conduction band's edge, in Å³", "methods_and_checks": ["Plane-wave PAW DFT, from supercells' stresses, with each method on its own lattice. Against measurements, and as a share of their mean size, HSE06 missed the volumes of 12 dopants in Si, Ge, GaAs and diamond by 20% on average, the pressure shifts of 16 levels in Si, Ge, GaAs and InP by 19%, and the traceless dipoles of 6 defects in Si and diamond by 26%, with every clear sign right. Most of those levels' shifts are largely the band's own. No other host was checked, and so no oxide or nitride."], "members": [{"member": "F on a site of O", "HSE06": 22.6, "DD-r²SCAN": 22.3, "HSEsol": 21.4}, {"member": "a vacancy of O", "HSE06": 18.4, "DD-r²SCAN": 17.8, "r²SCAN": 17.8}], "agreement": {"margin": 0.7, "all methods": {"on_each_member's_sign": {"agree": 2, "disagree": 0}, "on_each_pair's_order": {"agree": 1, "disagree": 0}}, "DD-r²SCAN against HSE06": {"on_each_member's_sign": {"agree": 2, "disagree": 0}, "on_each_pair's_order": {"agree": 1, "disagree": 0}, "mean_difference": -0.45, "mean_absolute_difference_as_percent_of_the_mean_size": 2.2, "mean_absolute_difference_in_changes_between_members_as_percent_of_their_mean_size": 7.1}}}]}